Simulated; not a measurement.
{"material": "I4/mmm Sr₄As₂O(001) on P4₂/mnm Bi₂MgO₆(100)", "family": "junctions of semiconductors and insulators", "design": {"substrate": "Bi2MgO6", "film": "Sr4As2O", "fit": 1}, "method": "One abrupt interface between two stoichiometric slabs in vacuum, at 0 K, with the film strained to the substrate. Indices are on the axes of each space group's standard setting. Each crystal was relaxed beforehand in r²SCAN+rVV10 in VASP. The learned potential PET-MAD ranked its faces and endings, and with D3 chose the arrangement, and but for magnetic metals and some other magnets set the film's thinning and inner displacements and each slab's far face, which DFT holds as they are. r²SCAN+rVV10 in our DFT code (PAW, 480 eV, dipole correction) relaxed up to 6 Å on each side of the interface, and the same atoms of each slab alone, for up to three pairs of endings. The values are those of the pair with the highest work of separation less the cost of its two cuts, which is the potential's less what the bare slabs gain in DFT. A further search with PET-MAD and D3 then tried the pairs of endings for which the first had kept no abrupt placing, and kept the lowest abrupt one or, failing that, the lowest that reacts. Its best pair of endings was relaxed in the same way, with its next if that was within 0.5 J/m², unless the potential put them over 1.5 J/m² behind the first search's best. They're ranked against single points of the first search's leading pair on that build, whose relaxed bare film they use where they share it. In that ranking the cuts' costs are from the bare slabs' DFT energies, with the potential's allowance for one face of a slab having relaxed more than the other. Any lead of under 0.4 J/m² then counts as a tie. Band edges are those of the unstrained bulk crystals in HSE06, plus any spin–orbit shift, lined up by the atoms' potentials in each slab's middle, and followed to the interface along any field there. The spin–orbit shifts of Bi₂MgO₆ are HSE06's own, on that build. They're how far the whole zone's edges move, against the mean potential, when the coupling is turned on. The spin–orbit shifts of Sr₄As₂O are from r²SCAN in VASP.", "check_against_measurements": {"summary": "The valence offsets were compared with published measurements on 103 pairs, whatever face was measured, and the conduction offsets on 40, many of them derived from measured gaps. They were 0.91 and 0.93 eV off (root mean square). Half of the valence offsets were within 0.38 eV, but 19 missed by over 1 eV, and the worst by 3.9 eV. Sorted afterwards, those with a face that is said to be made neutral by a partly filled plane, or with a warning of a field, did no better than predicting no change, and those with a gap of over 6 eV were about 1.2 eV off. The work and the dipole are unchecked. About a fifth of the library was added after this comparison: most of its magnets, ordered alloys and semimetals, every crystal of over 24 atoms, and those with Pr, Nd or a noble gas.", "properties": {"valence offset": {"bar": "missed, with a mean error in a change of 0.92 eV, against a bar of 0.35 and 1.76 for predicting no change", "least_change_taken_as_resolved": "0.95 eV"}, "conduction offset": {"bar": "missed, with a mean error in a change of 0.70 eV, against a bar of 0.35 and 1.42 for predicting no change", "least_change_taken_as_resolved": "0.95 eV"}}}, "known_limit": "Our DFT code often warns that a k-mesh, which is shifted off Γ, lacks the crystal's symmetry. For 107 bulk crystals with that warning, the HSE06 gaps were within 0.1 eV of VASP's. Its effect on the slabs is untested.", "warnings": ["Nothing tests how far the two crystals would react in time, or whether this interface could be grown. Other faces, endings or oxygen contents can give very different values."], "caution": "Some of these results are doubtful; see the notes after them.", "substrate": {"formula": "Bi2MgO6", "space_group": "P4_2/mnm", "lattice_lengths_A": [4.826, 4.826, 9.764], "face": "(100)", "cells_in_the_ending": 1, "outer_planes_before_relaxing": "O₃, Bi₂Mg at 1.0 Å, O₃ at 1.9 Å, O₃ at 2.4 Å", "on_the_relaxed_bare_face": "each element's outermost atom lies at a depth of 0.0 Å for O, 1.1 Å for Mg and 1.1 Å for Bi", "hse06_gap_eV": 1.1, "r2scan_rvv10_gap_without_spin_orbit_coupling_eV": 0.1, "spin_orbit_coupling_included": true, "bare_ionisation_energy_eV": 8.94, "bare_electron_affinity_eV": 7.84}, "film": {"formula": "Sr4As2O", "space_group": "I4/mmm", "lattice_lengths_A": [4.839, 4.839, 16.302], "face": "(001)", "cells_in_the_ending": 1, "outer_planes_before_relaxing": "Sr, As at 0.6 Å, Sr₂O at 2.8 Å", "on_the_relaxed_bare_face": "each element's outermost atom lies at a depth of 0.0 Å for Sr, 0.5 Å for As and 2.6 Å for O", "note": "The lattice lengths are the unstrained crystal's, and the bare levels the strained film's.", "hse06_gap_eV": 1.75, "r2scan_rvv10_gap_without_spin_orbit_coupling_eV": 1.52, "spin_orbit_coupling_included": true, "bare_ionisation_energy_eV": 3.73, "bare_electron_affinity_eV": 1.98}, "fit": "2 cells of Sr₄As₂O(001) on 1 of Bi₂MgO₆(100), with [010] along [010], in 47.1 Å² and 132 atoms; the film is strained by +0.9% and −0.3% in the plane and +0.0% along its normal", "values": {"valence_offset_eV": null, "conduction_offset_eV": null, "work_of_separation_J_per_m2": 2.93, "shortest_distance_across_A": 1.83, "interface_dipole_eV": null, "alignment": null}, "standard_errors": {"valence_offset_eV": null, "conduction_offset_eV": null, "interface_dipole_eV": null}, "definitions": {"valence_offset_eV": "The film's valence edge less the substrate's.", "conduction_offset_eV": "The film's conduction edge less the substrate's.", "work_of_separation_J_per_m2": "The energy to part the interface into two relaxed slabs, with the film still strained.", "shortest_distance_across_A": "The shortest distance between an atom of the substrate and one of the film.", "interface_dipole_eV": "How far joining raises the film's levels against the substrate's, from where a common vacuum level puts them.", "standard_errors": "Rough allowances for tied endings, a field in a slab, charge in r²SCAN's bands or a semimetal's gap on the k-mesh. They aren't statistical, and leave out the method's own error."}, "search": ["the learned potential PET-MAD, with D3's dispersion, relaxed 32 placings of 2 pairs of endings in its first search and 32 more in its further one, and has a work of separation of 3.19 J/m² for the reported placing", "Bi₂MgO₆ ends, before relaxing and in one cell of its face, in O₃, Bi₂Mg at 1.0 Å, O₃ at 1.9 Å, O₃ at 2.4 Å", "Sr₄As₂O ends, before relaxing and in one cell of its face, in Sr, As at 0.6 Å, Sr₂O at 2.8 Å"], "other_endings": null, "bonding": "shortest distance across 1.83 Å (As–O, the film's atom first); contacts within 1.17 times their covalent radii and 0.7 Å of both atoms' shortest: As–O 4.2 per nm² at 1.83–1.88 Å, Sr–O 17.0 per nm² at 2.42–2.89 Å, Sr–Mg 2.1 per nm² at 3.09 Å", "structure": {"cell_A": [[4.826, 0.0, 0.0], [0.0, 9.764, 0.0], [0.0, 0.0, 60.48]], "symbols": "O O O Bi Bi Mg O O O O O O Bi Bi Mg O O O O O O Bi Bi Mg O O O O O O Bi Bi Mg O O O O O O Bi Bi Mg O O O O O O Bi Bi Mg O O O O O O Bi Bi Mg O O O O O O Bi Bi Mg O O O O O O Bi Bi Mg O O O O O O Bi Bi Mg O O O Sr As Sr Sr O As Sr Sr As Sr Sr O As Sr Sr As Sr Sr O As Sr Sr As Sr Sr O As Sr Sr As Sr Sr O As Sr Sr As Sr Sr O As Sr", "substrate_atoms": 90, "positions_from_the_learned_potential_A": [[3.23, 0.0, 6.56], [3.11, 6.55, 6.59], [3.1, 3.22, 6.59], [2.49, 1.66, 7.64], [2.49, 8.11, 7.64], [2.48, 4.88, 7.62], [1.35, 3.26, 8.49], [1.35, 6.51, 8.49], [1.33, 9.76, 8.41], [3.82, 4.88, 9.14], [3.85, 8.18, 9.18], [3.85, 1.59, 9.18], [4.82, 6.51, 10.07], [4.82, 3.25, 10.07], [0.0, 0.0, 10.07], [0.95, 1.61, 10.96], [0.95, 8.16, 10.96], [0.96, 4.88, 11.01], [3.37, 9.76, 11.54], [3.35, 6.5, 11.55], [3.35, 3.26, 11.55], [2.41, 1.63, 12.48], [2.41, 8.14, 12.48], [2.41, 4.88, 12.48], [1.49, 3.27, 13.41], [1.49, 6.49, 13.41], [1.46, 0.0, 13.44], [3.87, 4.88, 13.94], [3.9, 8.15, 13.97], [3.9, 1.61, 13.97], [0.0, 6.51, 14.9], [0.0, 3.25, 14.9], [0.0, 0.0, 14.9], [0.93, 1.61, 15.82], [0.93, 8.15, 15.82], [0.95, 4.88, 15.85], [3.37, 0.0, 16.35], [3.34, 6.49, 16.38], [3.34, 3.27, 16.38], [2.41, 1.63, 17.31], [2.41, 8.14, 17.31], [2.41, 4.88, 17.31], [1.49, 3.27, 18.24], [1.49, 6.49, 18.24], [1.46, 0.0, 18.26], [3.87, 4.88, 18.77], [3.9, 8.15, 18.79], [3.9, 1.61, 18.79], [0.0, 6.51, 19.72], [0.0, 3.25, 19.72], [0.0, 0.0, 19.72], [0.93, 1.61, 20.65], [0.93, 8.15, 20.65], [0.95, 4.88, 20.68], [3.37, 0.0, 21.18], [3.34, 6.49, 21.21], [3.34, 3.27, 21.21], [2.41, 1.63, 22.13], [2.41, 8.14, 22.13], [2.41, 4.88, 22.13], [1.49, 3.27, 23.06], [1.49, 6.49, 23.06], [1.46, 0.0, 23.09], [3.87, 4.88, 23.59], [3.9, 8.15, 23.62], [3.9, 1.61, 23.62], [0.0, 6.51, 24.55], [0.0, 3.25, 24.55], [0.0, 0.0, 24.55], [0.92, 1.59, 25.51], [0.96, 8.18, 25.44], [0.96, 4.87, 25.55], [3.63, 0.02, 26.31], [3.44, 6.44, 26.19], [3.37, 3.35, 26.14], [2.38, 1.74, 26.94], [2.43, 8.08, 26.87], [2.37, 4.87, 27.19], [1.28, 3.16, 28.04], [1.29, 6.55, 27.77], [1.58, 9.7, 27.9], [3.48, 5.08, 29.04], [3.67, 8.18, 28.67], [3.53, 1.65, 28.63], [0.01, 6.61, 29.41], [0.19, 2.72, 29.86], [4.59, 0.08, 28.31], [0.28, 0.63, 30.25], [2.29, 7.33, 31.24], [2.21, 2.64, 31.17], [3.84, 0.13, 53.92], [1.42, 7.44, 53.39], [1.43, 0.12, 51.19], [3.84, 7.44, 51.2], [3.84, 0.12, 51.32], [1.43, 7.44, 48.94], [3.84, 5.0, 48.33], [1.43, 7.44, 45.83], [3.84, 0.12, 45.22], [3.84, 7.44, 43.01], [1.43, 0.12, 43.01], [1.43, 7.44, 43.01], [3.84, 0.12, 40.79], [1.43, 7.44, 40.18], [3.84, 0.12, 37.68], [1.43, 7.44, 37.07], [1.43, 0.11, 34.85], [3.85, 7.45, 34.8], [3.84, 0.11, 35.27], [1.32, 7.37, 32.79], [2.99, 4.99, 31.53], [3.84, 5.01, 53.92], [1.42, 2.56, 53.39], [1.43, 5.0, 51.19], [3.84, 2.56, 51.2], [3.84, 5.0, 51.32], [1.43, 2.56, 48.94], [3.84, 0.12, 48.33], [1.43, 2.56, 45.83], [3.84, 5.0, 45.22], [3.84, 2.56, 43.01], [1.43, 5.0, 43.01], [1.43, 2.56, 43.01], [3.84, 5.0, 40.79], [1.43, 2.56, 40.18], [3.84, 5.0, 37.68], [1.43, 2.56, 37.07], [1.42, 5.02, 34.98], [3.87, 2.55, 34.85], [3.84, 5.01, 35.28], [1.46, 2.66, 32.86], [2.58, 0.01, 30.67]], "relaxed_positions_A": [[3.23, 0.0, 6.56], [3.11, 6.55, 6.59], [3.1, 3.22, 6.59], [2.49, 1.66, 7.64], [2.49, 8.11, 7.64], [2.48, 4.88, 7.62], [1.35, 3.26, 8.49], [1.35, 6.51, 8.49], [1.33, 9.76, 8.41], [3.82, 4.88, 9.14], [3.85, 8.18, 9.18], [3.85, 1.59, 9.18], [4.82, 6.51, 10.07], [4.82, 3.25, 10.07], [0.0, 0.0, 10.07], [0.95, 1.61, 10.96], [0.95, 8.16, 10.96], [0.96, 4.88, 11.01], [3.37, 9.76, 11.54], [3.35, 6.5, 11.55], [3.35, 3.26, 11.55], [2.41, 1.63, 12.48], [2.41, 8.14, 12.48], [2.41, 4.88, 12.48], [1.49, 3.27, 13.41], [1.49, 6.49, 13.41], [1.46, 0.0, 13.44], [3.87, 4.88, 13.94], [3.9, 8.15, 13.97], [3.9, 1.61, 13.97], [0.0, 6.51, 14.9], [0.0, 3.25, 14.9], [0.0, 0.0, 14.9], [0.93, 1.61, 15.82], [0.93, 8.15, 15.82], [0.95, 4.88, 15.85], [3.37, 0.0, 16.35], [3.34, 6.49, 16.38], [3.34, 3.27, 16.38], [2.41, 1.63, 17.31], [2.41, 8.14, 17.31], [2.41, 4.88, 17.31], [1.49, 3.27, 18.24], [1.49, 6.49, 18.24], [1.46, 0.0, 18.26], [3.87, 4.88, 18.77], [3.9, 8.15, 18.79], [3.9, 1.61, 18.79], [0.0, 6.51, 19.72], [0.0, 3.25, 19.72], [0.0, 0.0, 19.72], [0.93, 1.61, 20.65], [0.93, 8.15, 20.65], [0.95, 4.88, 20.68], [3.37, 0.0, 21.18], [3.34, 6.49, 21.21], [3.34, 3.27, 21.21], [2.41, 1.63, 22.13], [2.41, 8.14, 22.13], [2.41, 4.88, 22.13], [1.49, 3.27, 23.06], [1.49, 6.49, 23.06], [1.46, 0.0, 23.09], [3.87, 4.88, 23.59], [3.9, 8.15, 23.62], [3.9, 1.61, 23.62], [0.0, 6.51, 24.55], [0.0, 3.25, 24.55], [0.0, 0.0, 24.55], [0.93, 1.58, 25.5], [0.97, 8.18, 25.44], [0.96, 4.87, 25.54], [3.63, 0.02, 26.3], [3.44, 6.44, 26.18], [3.36, 3.36, 26.12], [2.38, 1.75, 26.93], [2.42, 8.07, 26.88], [2.38, 4.87, 27.2], [1.29, 3.16, 28.04], [1.3, 6.54, 27.8], [1.59, 9.7, 27.92], [3.52, 5.08, 29.07], [3.68, 8.18, 28.67], [3.56, 1.67, 28.61], [0.02, 6.62, 29.44], [0.19, 2.72, 29.86], [4.59, 0.08, 28.29], [0.27, 0.64, 30.23], [2.35, 7.35, 31.26], [2.22, 2.63, 31.14], [3.83, 0.12, 53.92], [1.41, 7.43, 53.39], [1.42, 0.11, 51.19], [3.83, 7.44, 51.2], [3.83, 0.11, 51.32], [1.42, 7.43, 48.94], [3.83, 4.99, 48.33], [1.42, 7.43, 45.83], [3.83, 0.11, 45.22], [3.83, 7.43, 43.01], [1.42, 0.11, 43.01], [1.42, 7.43, 43.01], [3.83, 0.11, 40.79], [1.42, 7.43, 40.18], [3.83, 0.11, 37.68], [1.42, 7.43, 37.07], [1.41, 0.11, 34.86], [3.83, 7.44, 34.85], [3.83, 0.1, 35.25], [1.34, 7.34, 32.77], [2.95, 4.96, 31.53], [3.83, 5.0, 53.92], [1.41, 2.55, 53.39], [1.42, 4.99, 51.19], [3.83, 2.55, 51.2], [3.83, 4.99, 51.32], [1.42, 2.55, 48.94], [3.83, 0.11, 48.33], [1.42, 2.55, 45.83], [3.83, 4.99, 45.22], [3.83, 2.55, 43.01], [1.42, 4.99, 43.01], [1.42, 2.55, 43.01], [3.83, 4.99, 40.79], [1.42, 2.55, 40.18], [3.83, 4.99, 37.68], [1.42, 2.55, 37.07], [1.41, 4.99, 34.99], [3.85, 2.54, 34.88], [3.83, 5.01, 35.24], [1.43, 2.64, 32.85], [2.58, 0.04, 30.64]], "largest_force_eV_per_A": 0.018}, "notes_on_the_results": {"warnings": ["The slab of Bi₂MgO₆ carries a field. The values are less sure for that.", "The slab of Sr₄As₂O carries a field. The values are less sure for that.", "The joined cell has rearranged, moving an atom of O in Bi₂MgO₆ by 2.7 Å and an atom of Sr in Sr₄As₂O by 1.9 Å, and another search could end elsewhere.", "The crystals have begun to react or mix, and the values include that. These atoms have lost at least half of their shortest bonds to their own crystal, and are bonded to the other: 2 O of Bi₂MgO₆ (from Bi to As) and 2 Sr of Sr₄As₂O (from O to O).", "The comparison with measurements was made on an earlier build than this pair's runs, and wasn't repeated on theirs.", "The comparison with measurements had no search of the whole zone, and took every spin–orbit shift from r²SCAN, so it doesn't test how the edges of Bi₂MgO₆ are found here."], "why_null": "Values of valence_offset_eV, conduction_offset_eV, interface_dipole_eV, alignment and other_endings that aren't known to be sound are left out."}, "run_times": ["structure search with the learned potential PET-MAD and D3 (132 atoms): 336 s on 16 vCPUs (Intel Xeon).", "r²SCAN+rVV10 potentials and edges of a bulk crystal in our DFT code, 2 runs (7 to 18 atoms): 6 to 9 s each on 16 vCPUs (AMD EPYC, Intel Xeon).", "HSE06 band edges of a bulk crystal in our DFT code, 2 runs (7 to 18 atoms): 8 to 12 s each on 16 vCPUs (AMD EPYC).", "r²SCAN+rVV10 relaxation of a slab in our DFT code, 3 runs (42 to 132 atoms): 38 to 373 s each on 16 vCPUs (AMD EPYC).", "r²SCAN+rVV10 single point of a slab in our DFT code, 3 runs (42 to 132 atoms): 38 to 204 s each on 16 vCPUs (AMD EPYC).", "structure search with the learned potential PET-MAD and D3 (132 atoms): 505 s on 16 vCPUs (AMD EPYC).", "r²SCAN+rVV10 single point of a slab in our DFT code, 2 runs (132 atoms): 150 to 257 s each on 16 vCPUs (AMD EPYC, Intel Xeon).", "r²SCAN+rVV10 single point of a slab in our DFT code, 3 runs (42 to 90 atoms): 64 to 112 s each on 8 vCPUs (AMD EPYC, Intel Xeon).", "potentials and band edges of a bulk crystal in our DFT code, in r²SCAN+rVV10, 2 runs (7 to 18 atoms): 8 to 9 s each on 16 vCPUs (Intel Xeon).", "r²SCAN+rVV10 relaxation of a slab in our DFT code, 2 runs (90 to 132 atoms): 79 to 223 s each on 16 vCPUs (AMD EPYC, Intel Xeon).", "energies of bare slabs, with their faces cut and relaxed, in the learned potential PET-MAD with D3 (90 atoms): 98 s on 4 vCPUs (Intel Xeon).", "HSE06 band edges of Bi₂MgO₆, at listed points and over the zone, in our DFT code (18 atoms): 12 s on 16 vCPUs (AMD EPYC).", "HSE06 band edges of Bi₂MgO₆ over the zone, without and with spin–orbit coupling, each started from r²SCAN, in our DFT code (18 atoms): 126 s on 16 vCPUs (Intel Xeon).", "HSE06 band edges of Sr₄As₂O, at listed points and over the zone, in our DFT code (7 atoms): 14 s on 16 vCPUs (AMD EPYC)."]}